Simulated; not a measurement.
{"series": "Adsorption of compounds of Ta on bare CoSi₂(111), ending in a Si–Co–Si trilayer", "what_changes": "the ligands", "about": "These values are gathered from the members' own records, and the series may have further members that aren't given here. A pair of members is compared in the methods that have both. The methods disagree on it if two put it in opposite orders, each by more than any stated margin, and it's otherwise too close to tell if one is within that margin. Signs are counted likewise. A percentage is null where the mean size is within the margin. Agreement between methods doesn't show that they're right.", "quantities": [{"quantity": "adsorption energy, in eV", "methods_and_checks": ["Plane-wave PAW DFT, with one adsorbate in a periodic slab's cell. A learned potential proposed the poses, r²SCAN+rVV10 relaxed the best, and the other functionals took its lowest structure, which they relaxed again on metals and left as it was elsewhere, so another form may be lower in them. Each value is for the lowest structure found in which the adsorbate stays whole, counted from the clean slab and the free adsorbate, and is negative for binding. A member that reacted in every start, or in effect in its lowest structure, is missing. Reactions weren't searched for and no barrier was calculated, so a member with no remark on a lower product may be only metastable too. Members can also differ in their cell, as each one's coverage shows, and unlike surfaces in their slab's thickness and in how fully they're ended."], "members": [{"member": "TaF5", "note": "0.9 per nm²; Ta bonded to the surface's Co at 2.48 Å, with 2 Ta–F bonds much stretched; counted from the monomer, though its vapour can be largely dimers; its class is unchecked against measurements; its own record has a doubt", "r²SCAN+rVV10": -1.6}, {"member": "TaCl5", "note": "0.9 per nm²; Ta bonded to the surface's Co at 2.58 Å; the search also met a lower product of a reaction, at -1.91 eV in r²SCAN+rVV10; its class is unchecked against measurements", "r²SCAN+rVV10": -1.51, "rev-vdW-DF2": -1.25, "vdW-DF2": -0.28}, {"member": "Ta(NMe2)5", "note": "0.9 per nm²; N bonded to the surface's Si at 1.95 Å; the search also met a lower product of a reaction, at -1.52 eV in r²SCAN+rVV10; its class is unchecked against measurements", "r²SCAN+rVV10": -1.1, "rev-vdW-DF2": -0.87, "vdW-DF2": -0.38}], "agreement": {"margin": 0.05, "all methods": {"on_each_member's_sign": {"agree": 2, "disagree": 0}, "on_each_pair's_order": {"agree": 0, "disagree": 1}}, "rev-vdW-DF2 against r²SCAN+rVV10": {"on_each_member's_sign": {"agree": 2, "disagree": 0}, "on_each_pair's_order": {"agree": 1, "disagree": 0}, "mean_difference": 0.245, "mean_absolute_difference_as_percent_of_the_mean_size": 18.8, "mean_absolute_difference_in_changes_between_members_as_percent_of_their_mean_size": 7.3}, "vdW-DF2 against r²SCAN+rVV10": {"on_each_member's_sign": {"agree": 2, "disagree": 0}, "on_each_pair's_order": {"agree": 0, "disagree": 1}, "mean_difference": 0.975, "mean_absolute_difference_as_percent_of_the_mean_size": 74.7, "mean_absolute_difference_in_changes_between_members_as_percent_of_their_mean_size": 124.4}}}]}